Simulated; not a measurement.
{"reaction": "HfI4 + BCl3 → HfClI3 + BCl2I", "what": "Exchange of ligands in the gas: I on Hf changes places with Cl on the B of BCl3.", "about": "One reaction of two uncharged molecules in the gas. The first is a precursor for atomic layer or chemical vapour deposition, a fragment of one or the product of its earlier exchanges, and the other a co-reactant, etchant, by-product or radical that it may meet. Such reactions run where doses overlap, and are only analogues of those on a surface. The reaction was listed by rule, so the same pair may react faster in another way, and its molecules may never have been made. Each is taken as a monomer, though some, such as BH3 and many of Al's, dimerise. Formulas show which atoms are joined, and no multiple bonds.", "method": {"program": "PySCF 2.15.1, in Gaussian basis sets with density fitting. Elements beyond Kr have scalar-relativistic core potentials, and lighter ones no relativity.", "search": "The learned potential OrbMol-v2 searched each molecule's shapes, conformers and spins. It sought the path from random guesses with the bonds half made, and by drawing the free molecules together, and followed each saddle down on both sides. Isomers of one complex are taken to interconvert freely.", "structures": "The lowest few forms of each molecule and the lowest path's saddles were relaxed in ωB97X-D3(BJ), in def2-TZVP with def2-SVP on C and H. So were that path's intermediates, and the reactants' complex and the deepest one where the potential binds them by over 34 kJ/mol, in one whole spin. That functional also gave the harmonic vibrations (by finite differences), the dipoles, the Mayer bond orders and the Hirshfeld charges, whose free atoms are spherical, spin-restricted Hartree–Fock ones.", "energies": "Single points on those structures in def2-TZVPD, with no counterpoise correction. ωB97M-V is the main method, and each molecule has the spin that is lowest in it. Open shells are unrestricted, and so is a singlet saddle, pair's complex or molecule with a partly filled d shell, where ωB97X-D3(BJ) finds that lower. Those states were tested for stability only in that functional, from which the others start. The d⁰ molecules of Cr, Ru and Os were tested too, unless a doubt says otherwise, but are taken as open shells only where all four functionals prefer that by 8 kJ/mol or more, since exact exchange favours it. Other singlet molecules are restricted and untested. r²SCAN has no exact exchange, and usually puts barriers too low. Spin–orbit coupling is left out, but for the levels of free O, OH and halogen atoms, which are from separate first-order PBE0 runs in our DFT code.", "CCSD(T)": "On restricted Hartree–Fock orbitals with a frozen core, in def2-TZVPP, plus MP2's change on going to def2-QZVPP. It isn't extrapolated to a complete basis. Transition metals' outer s and p shells, and the d shells of Ga to Br and In to I, are correlated in these valence bases with no counterpoise correction, which overbinds their saddles and complexes (by up to 26 kJ/mol, or 39%, in a few tests in MP2).", "thermal_terms": "Ideal gases at 1 bar, of rigid rotors with unscaled harmonic vibrations, each in one conformer. The entropy of modes under about 100 cm⁻¹ is damped by Grimme's formula. All the methods share these terms.", "rates": "Transition-state theory from the free reactants over each saddle, with Eckart's tunnelling. That is in series with their meeting, as hard spheres 5 Å across, and with the products' parting, by detailed balance with such a meeting (or for a single product, with its falling apart at kT/h). They're forward rates, in the limit of high pressure, with any complex in a steady state. An error of 10 kJ/mol changes one eightfold at 300 °C. The shared entropies' error can be tenfold too, and isn't in the spread."}, "known_errors": ["Against measurements on small molecules, ωB97M-V missed three of our five marks. Its reaction enthalpies are off by 7 kJ/mol on average (8%) in 27 cases with no transition metal, which passed, and by 20 (24%) in 14 with one, which missed. Its 16 rates of abstraction are off threefold on average, which passed. Its 12 other rates are off twentyfold, and their changes between like cases by 106%, which missed. The worst are its only two of transition metals: Ti(NMe2)4 with NH3 is ten million times too slow, for no known reason, and Fe(CO)4 with H2, which changes spin, 20,000 times too fast. Its 20 activation energies are off by 7 kJ/mol (42%), which missed. In that order CCSD(T), which lacks that Ti case, is off by 6%, 16%, elevenfold, eightfold and 21%. Four more cases have no calculated rate. Nearly all the rates are of silanes and germanes, and none is of Mo, W, Ru, Rh or Ir, nor of an exchange between centres, a silylation, an addition to an oxo or a transfer of O.", "In 47 random cases with a rate, most of them small, a separate search from other random starts gave one over ten times higher in 1 (2%), by 300,000 times, and over ten times lower in 2.", "DFT refines only the potential's lowest saddle for a stage, unless that fails. "], "molecules": {"HfI4": {"spin": "singlet", "reacting_bonds": ["Hf–I 2.64 Å, order 1.26"], "charges_e": ["Hf +0.39"], "dipole_D": 0.0, "symmetry_number": 12}, "BCl3": {"spin": "singlet", "reacting_bonds": ["B–Cl 1.74 Å, order 1.33"], "charges_e": ["B +0.16"], "dipole_D": 0.0, "symmetry_number": 6}, "HfClI3": {"spin": "singlet", "reacting_bonds": ["Hf–Cl 2.31 Å, order 1.20"], "charges_e": ["Hf +0.45"], "dipole_D": 0.43, "symmetry_number": 3}, "BCl2I": {"spin": "singlet", "reacting_bonds": ["B–I 2.11 Å, order 1.32"], "charges_e": ["B +0.11"], "dipole_D": 0.08, "symmetry_number": 2}}, "reaction_enthalpy_at_298_K_kJ_mol": {"ωB97M-V": 11.8, "PW6B95-D3(BJ)": 15.0, "PBE0-D3(BJ)": 13.6, "r²SCAN-D4": 10.5, "CCSD(T)": 13.6, "range": "4.5 kJ/mol, 35% of their mean size", "signs": "agree"}, "of_which_zero_point_kJ_mol": -0.8, "reaction_entropy_at_298_K_J_mol_K": 27.9, "ωB97M-V_reaction_free_energy_at_1_bar_kJ_mol": {"100 °C": 1.2, "200 °C": -1.9, "300 °C": -5.0, "400 °C": -8.3}, "paths": [{"whole_spin": "singlet", "tries": 192, "path": "The lowest found. A lower one may exist.", "stages": [{"saddle_between": "the reactants' complex and an intermediate with both the old and the new bonds, by descents in DFT", "imaginary_mode_cm-1": "65i", "enthalpy_over_the_free_reactants_at_298_K_kJ_mol": {"ωB97M-V": 14.6, "PW6B95-D3(BJ)": 10.1, "PBE0-D3(BJ)": 9.1, "r²SCAN-D4": 19.5, "range": "10.4 kJ/mol, 78% of their mean size", "signs": "agree"}, "of_which_zero_point_kJ_mol": 0.4, "entropy_at_298_K_J_mol_K": -160.5, "parting": ["Hf–I 2.74 Å, order 0.94", "B–Cl 1.84 Å, order 1.00"], "forming": ["Hf–Cl 2.74 Å, order 0.36", "B–I 2.71 Å, order 0.37"], "charge_on_the_first_reactants_atoms_e": 0.01, "structure_Å": "Hf 0.00 0.00 0.00; I -1.62 -1.81 1.26; I -0.72 1.60 -2.00; I 1.92 1.01 1.50; I 1.30 -1.85 -1.37; Cl -1.79 1.56 1.38; B -2.29 0.38 2.70; Cl -4.02 0.19 2.89; Cl -1.22 0.26 4.07"}, {"saddle_between": "an intermediate with both the old and the new bonds and the products' complex, by descents in DFT", "imaginary_mode_cm-1": "152i", "enthalpy_over_the_free_reactants_at_298_K_kJ_mol": {"ωB97M-V": 24.7, "PW6B95-D3(BJ)": 21.6, "PBE0-D3(BJ)": 21.2, "r²SCAN-D4": 31.6, "range": "10.4 kJ/mol, 42% of their mean size", "signs": "agree"}, "of_which_zero_point_kJ_mol": -0.4, "entropy_at_298_K_J_mol_K": -156.1, "parting": ["Hf–I 2.98 Å, order 0.49", "B–Cl 2.45 Å, order 0.33"], "forming": ["Hf–Cl 2.42 Å, order 0.86", "B–I 2.20 Å, order 0.99"], "charge_on_the_first_reactants_atoms_e": 0.12, "structure_Å": "Hf 0.00 0.00 0.00; I -1.67 -1.81 0.94; I 2.48 -0.41 0.90; I 0.37 -0.80 -2.50; I -0.21 1.60 2.51; Cl -1.16 2.02 -0.67; B -1.89 2.67 1.57; Cl -1.73 4.40 1.47; Cl -3.44 1.89 1.65"}], "lowest_complexes_found": [{"what": "an intermediate with both the old and the new bonds", "enthalpy_over_the_free_reactants_at_298_K_kJ_mol": {"ωB97M-V": -0.1, "PW6B95-D3(BJ)": -8.3, "PBE0-D3(BJ)": -3.2, "r²SCAN-D4": 14.3, "range": "22.6 kJ/mol, of values near zero", "signs": "differ"}, "entropy_at_298_K_J_mol_K": -166.5, "parting": ["Hf–I 2.95 Å, order 0.56", "B–Cl 1.88 Å, order 0.96"], "forming": ["Hf–Cl 2.69 Å, order 0.42", "B–I 2.26 Å, order 0.90"], "other_bonds_between_the_two": ["Hf–Cl 2.69 Å, order 0.42"], "charge_on_the_first_reactants_atoms_e": 0.03}]}], "rates": {"°C": [100, 200, 300, 400], "log10_rate_constant_cm3_per_molecule_and_s": {"ωB97M-V": [-18.2, -17.4, -16.8, -16.4], "PW6B95-D3(BJ)": [-17.7, -17.0, -16.5, -16.1], "PBE0-D3(BJ)": [-17.7, -16.9, -16.5, -16.1], "r²SCAN-D4": [-19.1, -18.1, -17.4, -16.9], "range": [1.4, 1.2, 0.9, 0.8]}, "ωB97M-V_log10_chance_per_collision": [-8.5, -7.7, -7.2, -6.9], "ωB97M-V_limited_at_300_°C_by": "a saddle", "ωB97M-V_tunnelling_factor_at_the_highest_saddle": [1.0, 1.0, 1.0, 1.0]}, "run_times": ["search over shapes, conformers and spins, with the learned potential OrbMol-v2, 4 runs (4 to 5 atoms): 11 to 14 s each on 4 vCPUs (AMD EPYC, Intel Xeon).", "ωB97X-D3(BJ) relaxations and vibrations, and single points in four functionals, in PySCF, 3 runs (4 to 5 atoms): 74 to 312 s each on 8 vCPUs (AMD EPYC).", "ωB97X-D3(BJ) relaxations and vibrations, and single points in four functionals, in PySCF (4 atoms): 66 s on 4 vCPUs (AMD EPYC).", "search for a reaction's path, with the learned potential OrbMol-v2, 2 runs (9 atoms): 137 to 325 s each on 16 vCPUs (AMD EPYC, Intel Xeon).", "ωB97X-D3(BJ) saddle search and vibrations, and single points in four functionals, in PySCF, 2 runs (9 atoms): 3,489 to 3,837 s each on 16 vCPUs (AMD EPYC).", "ωB97X-D3(BJ) relaxation of a complex, its vibrations, and single points in four functionals, in PySCF (9 atoms): 1,692 s on 16 vCPUs (AMD EPYC).", "CCSD(T) in a triple-zeta basis, and MP2 in that and a quadruple-zeta one, in PySCF, 2 runs (5 atoms): 960 to 1,367 s each on 16 vCPUs (AMD EPYC).", "CCSD(T) in a triple-zeta basis, and MP2 in that and a quadruple-zeta one, in PySCF (4 atoms): 63 s on 4 vCPUs (AMD EPYC).", "CCSD(T) in a triple-zeta basis, and MP2 in that and a quadruple-zeta one, in PySCF (4 atoms): 91 s on 8 vCPUs (AMD EPYC)."]}